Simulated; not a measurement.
{"reaction": "MoO2Cl2 + BH3 → MoH(O)2Cl + BH2Cl", "what": "Exchange of ligands in the gas: Cl on Mo changes places with H on the B of BH3.", "about": "One reaction of two uncharged molecules in the gas. The first is a precursor for atomic layer or chemical vapour deposition, a fragment of one or the product of its earlier exchanges, and the other a co-reactant, etchant, by-product or radical that it may meet. Such reactions run where doses overlap, and are only analogues of those on a surface. The reaction was listed by rule, so the same pair may react faster in another way, and its molecules may never have been made. Each is taken as a monomer, though some, such as BH3 and many of Al's, dimerise. Formulas show which atoms are joined, and no multiple bonds.", "method": {"program": "PySCF 2.15.1, in Gaussian basis sets with density fitting. Elements beyond Kr have scalar-relativistic core potentials, and lighter ones no relativity.", "search": "The learned potential OrbMol-v2 searched each molecule's shapes, conformers and spins. It sought the path from random guesses with the bonds half made, and by drawing the free molecules together, and followed each saddle down on both sides. Isomers of one complex are taken to interconvert freely.", "structures": "The lowest few forms of each molecule and the lowest path's saddles were relaxed in ωB97X-D3(BJ), in def2-TZVP with def2-SVP on C and H. So were that path's intermediates, and the reactants' complex and the deepest one where the potential binds them by over 34 kJ/mol, in one whole spin. That functional also gave the harmonic vibrations (by finite differences), the dipoles, the Mayer bond orders and the Hirshfeld charges, whose free atoms are spherical, spin-restricted Hartree–Fock ones.", "energies": "Single points on those structures in def2-TZVPD, with no counterpoise correction. ωB97M-V is the main method, and each molecule has the spin that is lowest in it. Open shells are unrestricted, and so is a singlet saddle, pair's complex or molecule with a partly filled d shell, where ωB97X-D3(BJ) finds that lower. Those states were tested for stability only in that functional, from which the others start. The d⁰ molecules of Cr, Ru and Os were tested too, unless a doubt says otherwise, but are taken as open shells only where all four functionals prefer that by 8 kJ/mol or more, since exact exchange favours it. Other singlet molecules are restricted and untested. r²SCAN has no exact exchange, and usually puts barriers too low. Spin–orbit coupling is left out, but for the levels of free O, OH and halogen atoms, which are from separate first-order PBE0 runs in our DFT code.", "CCSD(T)": "On restricted Hartree–Fock orbitals with a frozen core, in def2-TZVPP, plus MP2's change on going to def2-QZVPP. It isn't extrapolated to a complete basis. Transition metals' outer s and p shells, and the d shells of Ga to Br and In to I, are correlated in these valence bases with no counterpoise correction, which overbinds their saddles and complexes (by up to 26 kJ/mol, or 39%, in a few tests in MP2).", "thermal_terms": "Ideal gases at 1 bar, of rigid rotors with unscaled harmonic vibrations, each in one conformer. The entropy of modes under about 100 cm⁻¹ is damped by Grimme's formula. All the methods share these terms.", "rates": "Transition-state theory from the free reactants over each saddle, with Eckart's tunnelling. That is in series with their meeting, as hard spheres 5 Å across, and with the products' parting, by detailed balance with such a meeting (or for a single product, with its falling apart at kT/h). They're forward rates, in the limit of high pressure, with any complex in a steady state. An error of 10 kJ/mol changes one eightfold at 300 °C. The shared entropies' error can be tenfold too, and isn't in the spread."}, "known_errors": ["Against measurements on small molecules, ωB97M-V missed three of our five marks. Its reaction enthalpies are off by 7 kJ/mol on average (8%) in 27 cases with no transition metal, which passed, and by 20 (24%) in 14 with one, which missed. Its 16 rates of abstraction are off threefold on average, which passed. Its 12 other rates are off twentyfold, and their changes between like cases by 106%, which missed. The worst are its only two of transition metals: Ti(NMe2)4 with NH3 is ten million times too slow, for no known reason, and Fe(CO)4 with H2, which changes spin, 20,000 times too fast. Its 20 activation energies are off by 7 kJ/mol (42%), which missed. In that order CCSD(T), which lacks that Ti case, is off by 6%, 16%, elevenfold, eightfold and 21%. Four more cases have no calculated rate. Nearly all the rates are of silanes and germanes, and none is of Mo, W, Ru, Rh or Ir, nor of an exchange between centres, a silylation, an addition to an oxo or a transfer of O.", "In 47 random cases with a rate, most of them small, a separate search from other random starts gave one over ten times higher in 1 (2%), by 300,000 times, and over ten times lower in 2.", "DFT refines only the potential's lowest saddle for a stage, unless that fails. "], "molecules": {"MoO2Cl2": {"spin": "singlet", "reacting_bonds": ["Mo–Cl 2.24 Å, order 1.00"], "charges_e": ["Mo +0.89"], "dipole_D": 1.02, "symmetry_number": 2}, "BH3": {"spin": "singlet", "reacting_bonds": ["B–H 1.20 Å, order 0.98"], "charges_e": ["B +0.18"], "dipole_D": 0.0, "symmetry_number": 6}, "MoH(O)2Cl": {"spin": "singlet", "reacting_bonds": ["Mo–H 1.70 Å, order 0.93"], "charges_e": ["Mo +0.86"], "dipole_D": 1.49, "symmetry_number": 1}, "BH2Cl": {"spin": "singlet", "reacting_bonds": ["B–Cl 1.74 Å, order 1.32"], "charges_e": ["B +0.17"], "dipole_D": 0.64, "symmetry_number": 2}}, "reaction_enthalpy_at_298_K_kJ_mol": {"ωB97M-V": 21.5, "PW6B95-D3(BJ)": 28.4, "PBE0-D3(BJ)": 28.2, "r²SCAN-D4": 36.9, "CCSD(T)": 30.8, "range": "15.4 kJ/mol, 53% of their mean size", "signs": "agree"}, "of_which_zero_point_kJ_mol": 1.4, "reaction_entropy_at_298_K_J_mol_K": 22.7, "ωB97M-V_reaction_free_energy_at_1_bar_kJ_mol": {"100 °C": 13.0, "200 °C": 10.7, "300 °C": 8.6, "400 °C": 6.4}, "paths": [{"whole_spin": "singlet", "tries": 192, "path": "The lowest that one search found. A lower one may exist.", "another_search": "Those tries were in two searches, and the other's path is 4.0 powers of ten slower at 300 °C in ωB97M-V.", "stages": [{"no_barrier": "On the potential the free reactants can fall together into an intermediate with both the old and the new bonds with no barrier. ωB97X-D3(BJ) single points at 21 places on that approach, from +1 to -61 kJ/mol over those molecules in their lowest spins, show none over 4 kJ/mol, though one between two of them wouldn't show, and that functional and basis tend to bind more than ωB97M-V does."}, {"no_barrier": "On the potential the free products can fall together into an intermediate with both the old and the new bonds with no barrier. ωB97X-D3(BJ) single points at 23 places on that approach, from +1 to -103 kJ/mol over those molecules in their lowest spins, show none over 4 kJ/mol, though one between two of them wouldn't show, and that functional and basis tend to bind more than ωB97M-V does."}], "lowest_complexes_found": [{"what": "the reactants' complex", "enthalpy_over_the_free_reactants_at_298_K_kJ_mol": {"ωB97M-V": -72.0, "PW6B95-D3(BJ)": -86.4, "PBE0-D3(BJ)": -92.6, "r²SCAN-D4": -90.0, "range": "20.6 kJ/mol, 24% of their mean size", "signs": "agree"}, "entropy_at_298_K_J_mol_K": -145.5, "parting": ["Mo–Cl 2.28 Å, order 1.07", "B–H 1.39 Å, order 0.42"], "forming": ["Mo–H 1.82 Å, order 0.52", "B–Cl 3.64 Å, order 0.00"], "other_bonds_between_the_two": ["Mo–B 2.39 Å, order 0.28", "O–B 1.47 Å, order 0.83"], "charge_on_the_first_reactants_atoms_e": 0.09}, {"what": "an intermediate that of the reacting bonds has only the old Mo–Cl and the new Mo–H, off the path that was found", "enthalpy_over_the_free_reactants_at_298_K_kJ_mol": {"ωB97M-V": -78.2, "PW6B95-D3(BJ)": -80.1, "PBE0-D3(BJ)": -81.8, "r²SCAN-D4": -76.6, "range": "5.2 kJ/mol, 7% of their mean size", "signs": "agree"}, "entropy_at_298_K_J_mol_K": -129.9, "parting": ["Mo–Cl 2.28 Å, order 1.02", "B–H 2.81 Å, order 0.00"], "forming": ["Mo–H 1.66 Å, order 0.92", "B–Cl 4.28 Å, order 0.00"], "other_bonds_between_the_two": ["O–B 1.36 Å, order 1.12"], "charge_on_the_first_reactants_atoms_e": -0.08}, {"what": "an intermediate with both the old and the new bonds", "enthalpy_over_the_free_reactants_at_298_K_kJ_mol": {"ωB97M-V": -43.0, "PW6B95-D3(BJ)": -50.5, "PBE0-D3(BJ)": -57.4, "r²SCAN-D4": -51.0, "range": "14.4 kJ/mol, 29% of their mean size", "signs": "agree"}, "entropy_at_298_K_J_mol_K": -138.3, "parting": ["Mo–Cl 2.43 Å, order 0.60", "B–H 1.29 Å, order 0.57"], "forming": ["Mo–H 1.88 Å, order 0.35", "B–Cl 1.93 Å, order 0.73"], "other_bonds_between_the_two": ["Mo–B 2.64 Å, order 0.21"], "charge_on_the_first_reactants_atoms_e": 0.15}]}], "rates": {"caution": "Some of these results are doubtful; see the notes after them.", "no_saddle": "The methods enter only by the reaction's free energy, so their agreement says nothing of the rate's error.", "°C": [100, 200, 300, 400], "log10_rate_constant_cm3_per_molecule_and_s": {"ωB97M-V": [-11.3, -10.6, -10.2, -9.9], "PW6B95-D3(BJ)": [-12.2, -11.3, -10.8, -10.4], "PBE0-D3(BJ)": [-12.2, -11.3, -10.7, -10.3], "r²SCAN-D4": [-13.4, -12.3, -11.5, -11.0], "CCSD(T)": [-12.6, -11.6, -11.0, -10.5], "range": [2.1, 1.7, 1.3, 1.1]}, "ωB97M-V_log10_chance_per_collision": [-2.1, -1.4, -1.1, -0.8], "ωB97M-V_limited_at_300_°C_by": "the products' parting, so this is only a ceiling, and the need to line up can make the real rate far lower", "notes_on_the_results": {"caution": ["The other search's path has a saddle, whose enthalpy in ωB97M-V is +16 kJ/mol over the free reactants, and gives a log10 rate constant of -14.2 at 300 °C. The path here may go through as narrow a pass, whose entropy its ceiling leaves out, so the real rate may be as low as that."]}}, "doubts": ["Some of these results are doubtful; see the notes after them."], "notes_on_the_results": {"doubts": ["The other search's path has a saddle, whose enthalpy in ωB97M-V is +16 kJ/mol over the free reactants, and gives a log10 rate constant of -14.2 at 300 °C. The path here may go through as narrow a pass, whose entropy its ceiling leaves out, so the real rate may be as low as that."]}, "run_times": ["search over shapes, conformers and spins, with the learned potential OrbMol-v2, 4 runs (4 to 5 atoms): 12 to 24 s each on 4 vCPUs (AMD EPYC).", "ωB97X-D3(BJ) relaxations and vibrations, and single points in four functionals, in PySCF, 2 runs (5 atoms): 83 to 182 s each on 8 vCPUs (AMD EPYC, Intel Xeon).", "ωB97X-D3(BJ) relaxations and vibrations, and single points in four functionals, in PySCF, 2 runs (4 atoms): 14 to 18 s each on 4 vCPUs (AMD EPYC).", "search for a reaction's path, with the learned potential OrbMol-v2, 2 runs (9 atoms): 122 to 234 s each on 16 vCPUs (Intel Xeon).", "ωB97X-D3(BJ) single points along a path, in PySCF, 3 runs (9 atoms): 244 to 677 s each on 8 vCPUs (AMD EPYC).", "ωB97X-D3(BJ) saddle search and vibrations, and single points in four functionals, in PySCF (9 atoms): 934 s on 8 vCPUs (AMD EPYC).", "ωB97X-D3(BJ) relaxation of a complex, its vibrations, and single points in four functionals, in PySCF, 6 runs (9 atoms): 362 to 878 s each on 8 vCPUs (AMD EPYC).", "CCSD(T) in a triple-zeta basis, and MP2 in that and a quadruple-zeta one, in PySCF (9 atoms): 878 s on 16 vCPUs (AMD EPYC).", "CCSD(T) in a triple-zeta basis, and MP2 in that and a quadruple-zeta one, in PySCF, 2 runs (5 atoms): 125 to 304 s each on 8 vCPUs (AMD EPYC).", "CCSD(T) in a triple-zeta basis, and MP2 in that and a quadruple-zeta one, in PySCF, 2 runs (4 atoms): 5 to 42 s each on 4 vCPUs (AMD EPYC)."]}